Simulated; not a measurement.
{"property": "how strain changes a point defect's energies", "host": "4H-SiC", "formula": "SiC", "defect": "an interstitial H paired with an interstitial N", "symbol": "H_i–N_i", "method": "Plane-wave PAW DFT, in a supercell of 400 sites with one k-point at Γ, Gaussian smearing of 0.01 eV and no symmetry, at 0 K and without vibrations, dispersion or spin–orbit coupling. Each charge starts from its own lowest site, structure and spin, which a search of many sites, rebonded shapes and random moves had found in r²SCAN and HSE06, without strain and with an older build. HSE06 relaxed the atoms to 0.005 eV/Å without strain, and to 0.01 at each strain of the series. DD-r²SCAN and r²SCAN each moved the atoms again, without strain. Each method has its own lattice and elastic constants, and its cutoff's middle is 510 eV in HSE06, 570 eV in DD-r²SCAN and 570 eV in r²SCAN. DD-r²SCAN is a dielectric-dependent global hybrid on r²SCAN, whose 15.1% of exact exchange is the inverse of r²SCAN's optical permittivity. G₀W₀ gives only the slope of the host's gap, on r²SCAN's orbitals and lattice and among 6×6×2 k-points. Each relaxed cell was searched for lower electronic states, with an open shell's net spin held. A strained one starts from the unstrained structure and magnetic order, so another form may come lower under strain. Dipoles come from the stress less the perfect supercell's, averaged over the defect's own symmetry. Charged formation energies have Kumagai and Oba's correction, with r²SCAN's static permittivity and its slope in the strain. Their dipoles take the band edge's own slope, in place of the program's estimated offset.", "known_error": "Against measurements, and as a share of their mean size, HSE06 missed the volumes of 12 dopants in Si, Ge, GaAs and diamond by 20% on average, the pressure shifts of 16 levels in Si, Ge, GaAs and InP by 19%, and the traceless dipoles of 6 defects in Si and diamond by 26%, with every clear sign right. Most of those levels' shifts are largely the band's own. No other host was checked, and so no oxide or nitride.", "definitions": "Strain and stress are positive in tension. The conventional cell's a lies along x and its b in the plane of x and y, and tensors are listed as xx, yy, zz, yz, xz and xy. The elastic dipole is minus the formation energy's slope in the strain, with the atoms' chemical potentials fixed. The relaxation volume is that energy's slope in the pressure, where 1 Å³ is 6.24 meV/GPa. It's the crystal's change of volume at a fixed number of sites. An atom's listed neighbours are only its nearest, and may leave out bonds that are over about a tenth longer. A charged defect's values depend on where its electrons go, and have the Fermi level tied to the valence band's top unless they name the conduction band. Where a strain splits either edge, dipoles and slopes take its mean, while the series takes the highest valence state and the lowest conduction one. Under biaxial strain the crystal is a film on the named plane with a free face, and under uniaxial stress a bar along the named direction with free sides, both by linear elasticity. Slopes are for the printed orientation under each equivalent plane or direction. The series takes at each sign the one that lowers the energy most, as if the defect could turn. Each charge is oriented and turned by itself, so the difference of two charges' printed slopes needn't be a level's. The values hold only for the printed form and its copies under the host's symmetry. Any form on an unlike site or along an unlike bond (basal instead of along c, or the reverse) wasn't strained, though it can lie close in energy and have slopes of the other sign.", "notes": [], "host_crystal": {"space_group": "P6_3mc", "a_b_c_Å": {"HSE06": [3.073, 3.073, 10.056], "DD-r²SCAN": [3.069, 3.069, 10.048], "r²SCAN": [3.078, 3.078, 10.077]}, "volume_per_atom_Å3": {"HSE06": 10.28, "DD-r²SCAN": 10.25, "r²SCAN": 10.33}, "bulk_modulus_GPa": {"HSE06": 232, "DD-r²SCAN": 235, "r²SCAN": 227}, "elastic_constants_in_HSE06_GPa": {"C11": 528, "C12": 115, "C13": 57, "C33": 577, "C44": 171, "C66": 207}, "band_gap_eV": {"HSE06": 3.15, "DD-r²SCAN": 3.51, "r²SCAN": 2.61}, "gap_under_pressure_meV_per_GPa": {"HSE06": 2.3, "DD-r²SCAN": 3.0, "r²SCAN": 2.3, "G₀W₀": 4.4}, "dipole_to_add_per_unit_charge_for_the_conduction_band_in_HSE06_eV": [-2.6, -2.6, 6.8, 0.0, 0.0, 0.0]}, "states": [{"charge": 1, "net_spin_μB": 1, "structure_in_HSE06": {"point_group_within_0.04_Å": "m", "in_words": "One H lies between the sites, with 1 C at 1.09 Å. One N has 1 C at 1.34 Å and 2 Si at 1.75 to 1.77 Å, and lies 0.71 Å from a site of C, which in the perfect crystal has 4 neighbours at a mean 1.88 Å. One C has 1 H at 1.09 Å, 1 N at 1.34 Å and 2 Si at 1.87 Å, and lies 0.68 Å from a site of C, which in the perfect crystal has 4 neighbours at a mean 1.88 Å. The largest moments, in μB, are 0.40 on N and 0.16 on C.", "nearest_atoms_Å": ["C -0.15 -0.09 0.45", "H -0.77 -0.45 -0.38", "N 0.92 0.53 -0.07", "Si 2.16 1.25 0.94", "Si 0.57 0.33 -1.79", "Si -1.35 1.18 1.12", "Si 0.34 -1.76 1.12"]}, "Bader_charges_and_volumes_in_HSE06": "H -0.06 e and 2.8 Å³; N -1.77 e and 11.1 Å³; C -0.68 e and 9.2 Å³; the perfect host's C -2.87 e and 16.3 Å³; the perfect host's Si +2.87 e and 4.3 Å³", "elastic_dipole_eV": {"HSE06": [22.5, 15.9, 13.0, -5.0, -8.6, 5.7], "DD-r²SCAN": [23.0, 16.2, 13.2, -5.1, -8.9, 5.9], "r²SCAN": [22.9, 16.0, 13.0, -5.1, -8.8, 6.0]}, "relaxation_volume_Å3": {"HSE06": 11.8, "DD-r²SCAN": 11.9, "r²SCAN": 12.2}, "relaxation_volume_with_the_Fermi_level_at_the_conduction_band_Å3": {"HSE06": 12.2, "DD-r²SCAN": 12.4, "r²SCAN": 12.6}, "slopes_of_the_formation_energy": {"meV_per_%_of_biaxial_strain": {"(0 0 1)": {"HSE06": -359, "DD-r²SCAN": -368, "r²SCAN": -366}}, "meV_per_%_of_strain_under_uniaxial_stress": {"[1 0 0], [1 1 0]": {"HSE06": -181, "DD-r²SCAN": -188, "r²SCAN": -188}, "[0 1 0]": {"HSE06": -63, "DD-r²SCAN": -65, "r²SCAN": -64}}}}, {"charge": 0, "net_spin_μB": 0, "structure_in_HSE06": {"point_group_within_0.1_Å": "m", "in_words": "One H lies between the sites, with 1 C at 1.09 Å. One N has 1 C at 1.40 Å and 2 Si at 1.69 Å, and lies 0.76 Å from a site of C, which in the perfect crystal has 4 neighbours at a mean 1.88 Å. One C has 1 H at 1.09 Å, 1 N at 1.40 Å and 2 Si at 1.81 Å, and lies 0.68 Å from a site of C, which in the perfect crystal has 4 neighbours at a mean 1.88 Å.", "nearest_atoms_Å": ["C -0.16 -0.09 0.47", "H -0.78 -0.45 -0.36", "N 0.94 0.55 -0.11", "Si 0.57 0.33 -1.74", "Si 2.13 1.23 0.89", "Si -1.35 1.13 1.09", "Si 0.31 -1.73 1.09"]}, "Bader_charges_and_volumes_in_HSE06": "H -0.08 e and 2.9 Å³; N -2.00 e and 11.5 Å³; C -1.00 e and 9.6 Å³", "elastic_dipole_eV": {"HSE06": [24.9, 15.2, 14.2, -5.0, -8.6, 8.4], "DD-r²SCAN": [25.6, 15.6, 14.5, -5.1, -8.9, 8.7], "r²SCAN": [25.2, 15.3, 14.2, -5.0, -8.7, 8.6]}, "relaxation_volume_Å3": {"HSE06": 12.5, "DD-r²SCAN": 12.6, "r²SCAN": 12.8}, "slopes_of_the_formation_energy": {"meV_per_%_of_biaxial_strain": {"(0 0 1)": {"HSE06": -373, "DD-r²SCAN": -385, "r²SCAN": -379}}, "meV_per_%_of_strain_under_uniaxial_stress": {"[1 0 0], [1 1 0]": {"HSE06": -206, "DD-r²SCAN": -214, "r²SCAN": -211}, "[0 1 0]": {"HSE06": -31, "DD-r²SCAN": -33, "r²SCAN": -33}}}}], "levels": [{"transition": "(+1/0)", "above_the_valence_band_eV": {"HSE06": 0.57, "DD-r²SCAN": 0.72, "r²SCAN": 0.26}, "growth_of_its_distance_from_the_valence_band_meV_per_GPa": {"HSE06": 4, "DD-r²SCAN": 5, "r²SCAN": 4}, "growth_of_its_distance_from_the_conduction_band_meV_per_GPa": {"HSE06": -2, "DD-r²SCAN": -2, "r²SCAN": -2}}], "agreement_of_the_methods": "Each of the defect's volumes and slopes has 3 methods. Of the 10 that aren't close to zero, they agree on every sign, and their range is a median 3% of the largest size. They agree on the order of the charges' volumes.", "series_in_HSE06": {"hydrostatic_pressure": {"volume_change_%": [-1.5, 0.0, 1.5], "pressure_GPa": [3.6, 0.0, -3.38], "band_gap_eV": [3.153, 3.146, 3.138], "charge_+1": {"change_in_formation_energy_meV": [261, 0, -252], "the_same_at_the_conduction_band_meV": [268, 0, -260], "mean_distance_from_H_to_its_1_nearest_C_Å": [1.09, 1.091, 1.092], "mean_distance_from_N_to_its_1_nearest_C_Å": [1.339, 1.342, 1.345]}, "charge_0": {"change_in_formation_energy_meV": [276, 0, -267], "mean_distance_from_H_to_its_1_nearest_C_Å": [1.093, 1.094, 1.095], "mean_distance_from_N_to_its_1_nearest_C_Å": [1.398, 1.402, 1.406]}, "(+1/0)_above_the_valence_band_eV": [0.588, 0.573, 0.558]}, "biaxial_strain_on_(0 0 1)": {"strain_%": [-2.0, -1.0, 0.0, 1.0, 2.0], "stress_GPa": [-13.7, -6.58, 0.0, 6.06, 11.62], "volume_change_per_unit_strain": 1.8, "band_gap_eV": [2.986, 3.073, 3.146, 3.145, 3.042], "rise_of_the_valence_top_beyond_its_mean_slope_meV": [13, 3, 0, 64, 161], "charge_+1": {"change_in_formation_energy_meV": [754, 368, 0, -289, -532], "the_same_at_the_conduction_band_meV": [594, 294, 0, -290, -637], "mean_distance_from_H_to_its_1_nearest_C_Å": [1.087, 1.089, 1.091, 1.093, 1.095], "mean_distance_from_N_to_its_1_nearest_C_Å": [1.333, 1.338, 1.342, 1.347, 1.351]}, "charge_0": {"change_in_formation_energy_meV": [770, 379, 0, -366, -719], "mean_distance_from_H_to_its_1_nearest_C_Å": [1.091, 1.092, 1.094, 1.096, 1.097], "mean_distance_from_N_to_its_1_nearest_C_Å": [1.391, 1.397, 1.402, 1.407, 1.412]}, "(+1/0)_above_the_valence_band_eV": [0.589, 0.584, 0.573, 0.496, 0.387]}, "uniaxial_stress_along_[1 0 0]_unless_another_is_named": {"strain_%": [-1.0, 0.0, 1.0], "stress_GPa": [-5.12, 0.0, 4.87], "volume_change_per_unit_strain": 0.71, "band_gap_eV": [3.04, 3.146, 3.069], "rise_of_the_valence_top_beyond_its_mean_slope_meV": [55, 0, 50], "charge_+1": {"direction": ["[0 1 0]", null, "[1 0 0]"], "change_in_formation_energy_meV": [115, 0, -131], "the_same_at_the_conduction_band_meV": [9, 0, -208], "mean_distance_from_H_to_its_1_nearest_C_Å": [1.091, 1.091, 1.092], "mean_distance_from_N_to_its_1_nearest_C_Å": [1.341, 1.342, 1.344]}, "charge_0": {"direction": ["[0 1 0]", null, "[1 0 0]"], "change_in_formation_energy_meV": [29, 0, -204], "mean_distance_from_H_to_its_1_nearest_C_Å": [1.093, 1.094, 1.094], "mean_distance_from_N_to_its_1_nearest_C_Å": [1.4, 1.402, 1.404]}, "(+1/0)_above_the_valence_band_eV": [0.487, 0.573, 0.501]}}, "run_times": ["HSE06 relaxation and search for lower states of the perfect supercell, in the DFT code (400 atoms): 40 s on one H200.", "HSE06 relaxation and search for lower states, in the DFT code, 2 runs (402 atoms): 1,230 to 1,591 s each on 32 vCPUs (AMD EPYC 9755).", "HSE06 relaxations and searches for lower states under strain of the perfect supercell, in the DFT code, 2 runs (400 atoms): 72 to 77 s each on one H200.", "HSE06 relaxations and searches for lower states under strain of the perfect supercell, in the DFT code, 2 runs (400 atoms): 73 to 140 s each on one H100.", "HSE06 relaxations and searches for lower states under strain, in the DFT code, 2 runs (402 atoms): 6,185 to 8,321 s each on 32 vCPUs (AMD EPYC, Intel Xeon).", "DD-r²SCAN relaxation and search for lower states of the perfect supercell, in the DFT code (400 atoms): 55 s on one H200.", "DD-r²SCAN relaxation and search for lower states, in the DFT code, 2 runs (402 atoms): 59 to 71 s each on one H100.", "r²SCAN relaxation and search for lower states of the perfect supercell, in the DFT code (400 atoms): 135 s on 16 vCPUs (AMD EPYC).", "r²SCAN relaxation and search for lower states, in the DFT code, 2 runs (402 atoms): 145 to 409 s each on 16 vCPUs (AMD EPYC, Intel Xeon)."]}